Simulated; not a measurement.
{"property": "nucleation of a metal on a surface: a small cluster, flat against heaped", "metal": "Au", "atoms": 3, "substrate": "bare monoclinic HfO₂(-111)", "series": ["Au clusters on bare monoclinic HfO₂(-111), by the number of atoms", "Clusters of 3 atoms on bare monoclinic HfO₂(-111), by the metal", "Clusters of 3 Au atoms, by the substrate"], "slab": "The slab was cut from the bulk crystal, with 3 trilayers, of which the lowest is held. Its back is bare and relaxed. Its cell has 108 atoms.", "method": "Plane-wave PAW DFT, with a dipole correction, a 2×2 k-mesh and 0.03 eV of Gaussian smearing, from which the energies are extrapolated to none. r²SCAN+rVV10 (cutoff 570 eV) chose the structures. PBEsol (510 eV) and rev-vdW-DF2 (510 eV) relaxed those again wherever they give a value, with no wider search. All are on r²SCAN+rVV10's lattice. In the DFT code each final energy had a search for lower electronic states with collinear spins, which doesn't try every magnetic order. There is no spin–orbit, zero-point or thermal term, and no vibrations were calculated. The free atom is in each method's lowest state, which needn't be the real atom's.", "search": "The learned potentials PET-MAD-S v1.6.0 and PET-OMat-S v1.0.0 (with D3) and a third one relaxed 370 random, grown and altered starts, and any that split or came within 4.3 Å of its periodic image was dropped. r²SCAN+rVV10 at 450 eV on a 1×1 k-mesh shifted off Γ began to relax 16 of their low structures, and went on with 8, of which 4 had the full settings. A potential also chose some of the relaxations' steps, but every structure here ends on DFT's own forces (at most 0.06 eV/Å, or 0.08 in the other relaxed methods).", "definitions": "A cluster is heaped if an atom sits on top of others, or stands over 1.2 Å above one and clearly further from the slab, so an upright one counts. Any other is called flat, and can be tilted, puckered or even three-dimensional. Either may be a saddle. One under which a bond of the slab has parted counts apart, as reacted. Reactions, alloying and defects weren't searched for. But for their difference, the energies are of the lower of flat and heaped, and a positive binding is a gain.", "known_errors": "This method missed our own marks against measurements. In r²SCAN+rVV10, dimers' binding on metals had a median error of 47% (0.09 eV; always guessing the measured median gives 34%), too strong in 6 of 14, with the right sign in 10 of 11 changes over 0.1 eV. Lone atoms' binding, nearly all on metals, had a median error of 26% (0.53 eV; always guessing the measured median gives 15%), too strong in 21 of 26, with the right sign in 48 of 62 changes over 0.1 eV. Whether the flat cluster of six is the lower gave the observed wetting in 50 of 59 pairs, and wrongly said 'wets' in 9 and 'does not wet' in 0, while guessing that metals alone are wetted gets 50. No nitride, silica or passivated face was among these. A search of twice the effort from another seed, on 25 random pairs of this sort, ended over 0.1 eV lower for 8 of 129 structures and as much higher for 1 (by at most 1.2 eV, or 11% of that one's binding against free atoms). It found 6 forms that the first hadn't, and missed 3. With a denser mesh (and a metal one layer thicker) or a wider sheet, the binding per atom of 12 clusters of four against free atoms moved by at most 0.09 eV (2%). Heaped less flat moved by at most 0.11 eV (10% of its mean size), but for one case whose new search missed the lowest heap, by 2.0 eV.", "energies_eV": {"heaped less flat, for the whole cluster (positive if flat is lower)": {"r²SCAN+rVV10": 0.12, "PBEsol": 0.15, "rev-vdW-DF2": 0.02}, "binding per atom, against lone adatoms": {"r²SCAN+rVV10": 0.9, "PBEsol": 1.04, "rev-vdW-DF2": 0.92}, "binding of the last atom, against a lone adatom": {"r²SCAN+rVV10": 0.6, "PBEsol": 0.8, "rev-vdW-DF2": 0.55}, "energy per atom over the bulk metal": {"r²SCAN+rVV10": 1.43, "PBEsol": 1.45, "rev-vdW-DF2": 1.31}, "binding per atom, against free atoms": {"r²SCAN+rVV10": 2.39, "PBEsol": 2.28, "rev-vdW-DF2": 2.06}}, "agreement_on_the_sign": {"heaped less flat, for the whole cluster (positive if flat is lower)": "too close to tell, as a value is within 0.05 eV of zero", "binding per atom, against lone adatoms": "all 3 methods agree"}, "structures_in_r²SCAN+rVV10": {"surface_cell_ang": [[11.87, 0.0], [-4.94, 11.03]], "flat": {"shape": "planar", "raised_atoms": 0, "distances_between_neighbours_ang": [2.51, 2.55], "each_atom's_nearest_in_the_slab_ang": ["O 2.12", "O 2.89, Hf 3.07", "O 2.15"], "heights_over_the_clean_slab's_highest_atom_but_H_ang": [1.34, 1.64, 1.06], "largest_move_of_a_slab_atom_but_H_ang": 0.29, "bader_charge_e": -0.2, "atoms'_Hirshfeld_moments_muB": [0.2, 0.3, 0.2], "moment_of_the_cell_muB": 1.0, "highest_filled_and_lowest_empty_level_on_the_mesh_from_the_vacuum_eV": [-4.93, -4.3], "binding_within_the_cluster_lifted_off_and_frozen_eV": 3.97, "binding_of_that_frozen_cluster_to_the_slab_eV": 3.2, "distance_to_its_periodic_image_ang": 8.3, "atoms_from_its_middle_ang": ["Au -0.32 2.23 -0.01", "Au 0.75 -0.03 0.29", "Au -0.43 -2.20 -0.29"], "nearest_slab_atoms_ang": ["O -1.02 3.75 -1.31", "O -1.68 -3.62 -1.32", "O 2.05 -1.00 -2.10", "O -1.99 -1.09 -2.47", "Hf 0.00 -0.55 -2.64", "Hf 0.10 2.88 -2.83", "O -1.20 1.26 -2.67", "O 1.96 2.87 -1.86", "O 0.40 -2.54 -3.29", "O 1.26 -4.58 -1.82"]}, "heaped": {"shape": "planar", "raised_atoms": 1, "distances_between_neighbours_ang": [2.55, 2.65, 2.83], "each_atom's_nearest_in_the_slab_ang": ["O 3.34", "Hf 2.80, O 3.00, O 3.11", "O 2.07"], "heights_over_the_clean_slab's_highest_atom_but_H_ang": [2.55, 1.24, 1.15], "largest_move_of_a_slab_atom_but_H_ang": 0.25, "bader_charge_e": -0.13, "atoms'_Hirshfeld_moments_muB": [0.3, 0.4, 0.1], "moment_of_the_cell_muB": 1.0, "highest_filled_and_lowest_empty_level_on_the_mesh_from_the_vacuum_eV": [-5.11, -4.29], "binding_within_the_cluster_lifted_off_and_frozen_eV": 3.96, "binding_of_that_frozen_cluster_to_the_slab_eV": 3.09, "distance_to_its_periodic_image_ang": 9.9, "atoms_from_its_middle_ang": ["Au 1.10 -0.29 0.90", "Au -0.30 1.54 -0.41", "Au -0.80 -1.25 -0.50"], "nearest_slab_atoms_ang": ["O -2.04 -2.49 -1.60", "Hf -0.41 0.51 -3.01", "O -1.62 2.32 -2.99", "O -2.39 -0.03 -2.74", "O 1.60 0.05 -2.38", "O -0.02 -1.49 -3.59", "O 0.84 -3.51 -2.11"]}}, "lone_adatom": {"binding_against_the_free_atom_eV": {"r²SCAN+rVV10": 1.49, "PBEsol": 1.25, "rev-vdW-DF2": 1.14}, "in_r²SCAN+rVV10": {"each_atom's_nearest_in_the_slab_ang": ["O 2.19"], "heights_over_the_clean_slab's_highest_atom_but_H_ang": [1.06], "largest_move_of_a_slab_atom_but_H_ang": 0.38, "bader_charge_e": -0.11, "atoms'_Hirshfeld_moments_muB": [0.7], "moment_of_the_cell_muB": 1.0, "highest_filled_and_lowest_empty_level_on_the_mesh_from_the_vacuum_eV": [-5.52, -4.09]}}, "free_atom's_unpaired_electrons": {"r²SCAN+rVV10": 1.0, "PBEsol": 1.0, "rev-vdW-DF2": 1.0, "HSE06+D3(BJ)": 1.0}, "bulk_metal_cohesive_energy_eV": {"r²SCAN+rVV10": 3.82, "PBEsol": 3.73, "rev-vdW-DF2": 3.37}, "clean_slab_in_r²SCAN+rVV10": {"band_edges_from_the_vacuum_on_a_2x2_mesh_through_Gamma_eV": [-6.84, -2.35]}, "other_runs": "Those of the lone adatom, the clean slab and the other references are in this pair's record of two atoms, and each smaller cluster's in its own.", "run_times": ["relaxations with a learned potential, and not DFT, 4 runs (111 atoms): 1 to 18 s each on one shared H100.", "search for a cluster's structures on the learned potential PET-MAD-S v1.6.0 (111 atoms): 513 s on 8 vCPUs (Intel Xeon).", "search for a cluster's structures on the learned potential PET-OMat-S v1.0.0 (111 atoms): 474 s on 8 vCPUs (AMD EPYC).", "r²SCAN+rVV10 points of a first look at a cluster, in the DFT code, 7 runs (111 atoms): 141 to 262 s each on 8 vCPUs (AMD EPYC).", "r²SCAN+rVV10 points of a first look at a cluster (first steps chosen on PET-MAD-S v1.6.0, corrected to them), in the DFT code, 5 runs (111 atoms): 254 to 332 s each on 8 vCPUs (AMD EPYC, Intel Xeon).", "r²SCAN+rVV10 points of a first look at a cluster (first steps chosen on PET-OMat-S v1.0.0, corrected to them), in the DFT code, 4 runs (111 atoms): 162 to 272 s each on 8 vCPUs (AMD EPYC).", "r²SCAN+rVV10 points that relax a cluster, in the DFT code, 4 runs (111 atoms): 133 to 371 s each on 8 vCPUs (AMD EPYC).", "r²SCAN+rVV10 points that relax a cluster (first steps chosen on PET-MAD-S v1.6.0, corrected to them), in the DFT code, 3 runs (111 atoms): 293 to 1,343 s each on 8 vCPUs (AMD EPYC).", "r²SCAN+rVV10 points that relax a cluster (first steps chosen on PET-OMat-S v1.0.0, corrected to them), in the DFT code (111 atoms): 818 s on 8 vCPUs (Intel Xeon).", "r²SCAN+rVV10 points that relax a cluster, with the search for lower states (first steps chosen on PET-MAD-S v1.6.0, corrected to them), in the DFT code (111 atoms): 1,501 s on 16 vCPUs (AMD EPYC).", "r²SCAN+rVV10 points that relax a cluster, with the search for lower states, in the DFT code, 3 runs (111 atoms): 1,159 to 1,850 s each on 16 vCPUs (AMD EPYC).", "PBEsol points that relax a cluster, with the search for lower states (first steps chosen on PET-MAD-S v1.6.0, corrected to them), in the DFT code (111 atoms): 769 s on 16 vCPUs (AMD EPYC).", "rev-vdW-DF2 points that relax a cluster, with the search for lower states (first steps chosen on PET-MAD-S v1.6.0, corrected to them), in the DFT code (111 atoms): 564 s on 16 vCPUs (AMD EPYC).", "r²SCAN+rVV10 single points of a cluster lifted off its slab, with the search for lower states, in the DFT code, 2 runs (3 atoms): 61 to 91 s each on 8 vCPUs (AMD EPYC).", "PBEsol points that relax a cluster, with the search for lower states, in the DFT code (111 atoms): 705 s on 16 vCPUs (AMD EPYC).", "rev-vdW-DF2 points that relax a cluster, with the search for lower states, in the DFT code (111 atoms): 411 s on 16 vCPUs (AMD EPYC)."]}